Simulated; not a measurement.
{"property": "migration barrier, by several methods", "host": "LiH", "host_structure": "rock-salt", "defect": "vacancy of Li", "charge": -1, "unpaired_electrons": 0, "definition": "One hop of an atom of Li into the fully charged vacancy, over the shortest distance between two sites of that element (in r²SCAN's perfect crystal, 2.83 Å), counted from the lower of its two ends. It had one elastic band, and no other path or form was sought, so it needn't be the barrier to long-range diffusion. That charge needn't be the stable one.", "in_every_method": "The structures are r²SCAN's, in fixed supercells on the host's r²SCAN lattice, and the other methods' values are at those. A method shares the doubts of those that it builds on. There is no zero-point, thermal or spin–orbit term, and the two functionals have no added dispersion term. The supercells have no spin polarisation. A charged cell has a uniform background, and no correction, which would nearly cancel in a barrier.", "check_against_measurements": "The measured barriers were in cubic halides, LiH, MgO and SrTiO₃, and all but one were under 1 eV, so they say little of other oxides, nitrides or higher charges, whose errors may be several times as large.", "methods": [{"method": "r²SCAN", "program": "dft", "how": "Plane-wave PAW DFT at 520 eV, in 216 sites. The structures were relaxed with Γ alone, and the value is from single points with one mean-value k-point.", "known_error": "It missed 18 measured barriers of vacancies in simple salts and oxides by 0.10 eV on average (at worst 0.34 too low).", "barrier_eV": 0.53, "energies_of_the_band's_images_as_relaxed_eV": [0.0, 0.11, 0.39, 0.51, 0.39, 0.11, 0.0]}, {"method": "HSE06", "program": "dft", "how": "r²SCAN's value, plus the change from r²SCAN to HSE06 in self-consistent single points, in 64 sites at 520 eV with one mean-value k-point.", "known_error": "It missed 18 measured barriers of vacancies in simple salts and oxides by 0.12 eV on average (at worst 0.38 too low).", "barrier_eV": 0.53}, {"method": "RPA+ on r²SCAN's orbitals", "program": "dft", "how": "r²SCAN's value, plus the change from r²SCAN to exact exchange with random-phase correlation and a local short-range correction, evaluated once on r²SCAN's orbitals. That is for the whole cell of 64 sites at 500 eV, without the cores' correlation, at the one k-point (½, ½, 0).", "known_error": "It missed 18 measured barriers of vacancies in simple salts and oxides by 0.09 eV on average (at worst 0.33 too low). Another k-point moved its change by up to 0.24 eV in a test with a small gap, and by 0.03 or less in four others.", "barrier_eV": 0.53, "each_run_with_its_scf": ["0.7 minutes on 32 vCPUs, with 14 GiB", "0.7 minutes on 32 vCPUs, with 14 GiB"]}, {"method": "RPA+ on HSE06's orbitals", "program": "dft", "how": "HSE06's value, plus the change from HSE06 to exact exchange with random-phase correlation and a local short-range correction, evaluated once on HSE06's orbitals. That is for the whole cell of 64 sites at 500 eV, without the cores' correlation, at the one k-point (½, ½, 0).", "known_error": "It missed 18 measured barriers of vacancies in simple salts and oxides by 0.09 eV on average (at worst 0.34 too low). Other k-points moved its change by up to 0.05 eV in five hops in Si and Ge.", "barrier_eV": 0.53, "each_run_with_its_scf": ["0.8 minutes on 32 vCPUs, with 14 GiB", "0.9 minutes on 32 vCPUs, with 14 GiB"]}, {"method": "CCSD(T) embedded in RPA+", "program": "dft", "how": "The value in RPA+ on HSE06's orbitals, plus the change when coupled cluster with singles, doubles and perturbative triples replaces it for 60 electrons on and around 14 Li and 16 H, in the same cell and at the same k-point. It keeps about 8 to 11 virtual natural orbitals for each occupied one, with an MP2 correction for more. The rest of the crystal stays in RPA+.", "known_error": "It missed 18 measured barriers of vacancies in simple salts and oxides by 0.09 eV on average (at worst 0.34 too low). A larger region or more virtual orbitals moved it by up to 0.03 eV in five simple closed-shell hops.", "barrier_eV": 0.55, "each_run_with_its_scf_and_rpa": ["10.1 minutes on 32 vCPUs, with 36 GiB", "10.3 minutes on 32 vCPUs, with 35 GiB"]}], "warnings_in_those_runs": {"correlation_precision": "With these settings, the correlated method runs partly below double precision."}, "structures": {"about": "r²SCAN's places in the smaller cell, in Å, of the atoms near the change, at the minimum and then at the saddle, where like atoms are paired by nearness. A star marks CCSD(T)'s region.", "unit_cell_ang": [[4.005, 0.0, 0.0], [0.0, 4.005, 0.0], [0.0, 0.0, 4.005]], "supercell_ang": [[8.009, 0.0, 0.0], [0.0, 8.009, 0.0], [0.0, 0.0, 8.009]], "atoms": ["Li* 0.00 0.00 0.00 → 0.03 0.95 0.95", "H* 0.00 -0.18 1.95 → 0.00 -0.25 2.14", "H* 0.00 1.95 -0.18 → 0.00 2.15 -0.25", "H* 2.00 -0.05 -0.05 → 2.01 0.01 0.01", "H* -2.00 -0.05 -0.05 → -2.02 0.01 0.01", "H* 0.00 -0.07 -2.06 → 0.00 -0.06 -2.16", "H* 0.00 -2.06 -0.07 → 0.00 -2.16 -0.05", "H* 2.13 1.95 1.95 → 2.00 1.88 1.88", "H* -2.13 1.95 1.95 → -2.03 1.89 1.89", "Li* 1.95 0.00 1.95 → 2.04 -0.10 1.99", "Li* 1.95 1.95 0.00 → 2.04 2.00 -0.10", "Li* -1.95 0.00 1.95 → -2.04 -0.09 1.99", "Li* -1.95 1.95 0.00 → -2.04 1.99 -0.09", "Li* 0.00 1.95 -2.06 → 0.00 1.93 -2.07", "Li* 0.00 -2.06 1.95 → 0.00 -2.07 1.93", "Li* 1.99 -0.04 -2.06 → 1.94 -0.03 -2.01", "Li* 1.99 -2.06 -0.04 → 1.94 -2.01 -0.03", "Li* -1.99 -0.04 -2.05 → -1.94 -0.03 -2.00", "Li* -1.99 -2.06 -0.04 → -1.94 -2.00 -0.03", "Li* 0.00 -2.06 -2.06 → 0.00 -2.02 -2.01", "Li* 0.00 3.90 0.00 → 0.00 3.96 -0.03", "Li* 0.00 0.00 3.90 → 0.00 -0.03 3.96", "H* 0.00 1.95 4.08 → 0.00 1.95 4.06", "H* 0.00 4.08 1.95 → 0.00 4.06 1.95", "H* 2.02 1.95 -2.05 → 2.03 1.96 -2.07", "H* 2.02 -2.05 1.95 → 2.03 -2.07 1.96", "H* -2.02 1.95 -2.06 → -2.03 1.96 -2.07", "H* -2.02 -2.06 1.95 → -2.03 -2.07 1.96", "H* 2.01 -2.06 -2.06 → 2.01 -2.04 -2.04", "H* -2.01 -2.06 -2.06 → -2.01 -2.04 -2.04"]}, "run_times": ["r²SCAN relaxation of the crystal, in the DFT code (8 atoms): 8 s on 16 vCPUs (AMD EPYC).", "r²SCAN relaxation, in the DFT code, 4 runs (63 to 215 atoms): 7 to 13 s each on 16 vCPUs (AMD EPYC).", "r²SCAN elastic band, in the DFT code, 2 runs (63 to 215 atoms): 13 to 31 s each on 32 vCPUs (AMD EPYC).", "r²SCAN single point, in the DFT code, 4 runs (63 to 215 atoms): 5 to 10 s each on 16 vCPUs (AMD EPYC).", "HSE06 single point, in the DFT code, 2 runs (63 atoms): 9 s each on 16 vCPUs (AMD EPYC).", "RPA+ single point on r²SCAN's orbitals, in the DFT code, 2 runs (63 atoms): 43 to 46 s each on 32 vCPUs (AMD EPYC).", "RPA+ single point on HSE06's orbitals, in the DFT code, 2 runs (63 atoms): 51 to 54 s each on 32 vCPUs (AMD EPYC).", "CCSD(T) within RPA+ single point on HSE06's orbitals, in the DFT code, 2 runs (63 atoms): 607 to 620 s each on 32 vCPUs (AMD EPYC)."]}